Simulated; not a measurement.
{"series": "Adsorption of the fluoromethanes on fluorinated bixbyite In₂O₃(111), with 3.4 bridging F per nm²", "what_changes": "the number of F", "about": "These values are gathered from the members' own records, and the series may have further members that aren't given here. A pair of members is compared in the methods that have both. The methods disagree on it if two put it in opposite orders, each by more than any stated margin, and it's otherwise too close to tell if one is within that margin. Signs are counted likewise. A percentage is null where the mean size is within the margin. Agreement between methods doesn't show that they're right.", "quantities": [{"quantity": "adsorption energy, in eV", "methods_and_checks": ["Plane-wave PAW DFT, with one adsorbate in a periodic slab's cell. A learned potential proposed the poses, r²SCAN+rVV10 relaxed the best, and the other functionals took its lowest structure, which they relaxed again on metals and left as it was elsewhere, so another form may be lower in them. Each value is for the lowest structure found in which the adsorbate stays whole, counted from the clean slab and the free adsorbate, and is negative for binding. A member that reacted in every start, or in effect in its lowest structure, is missing. Reactions weren't searched for and no barrier was calculated, so a member with no remark on a lower product may be only metastable too. Members can also differ in their cell, as each one's coverage shows, and unlike surfaces in their slab's thickness and in how fully they're ended."], "members": [{"member": "CH4", "note": "0.6 per nm²; no bond to the surface; its class is unchecked against measurements", "r²SCAN+rVV10": -0.31, "rev-vdW-DF2": -0.23, "RPBE-D3": -0.26, "HSE06-D3": -0.3, "ωB97M-V": -0.31}, {"member": "CHF3", "note": "0.6 per nm²; F partly bonded to the surface's In at 2.60 Å; its class is unchecked against measurements", "r²SCAN+rVV10": -0.59, "rev-vdW-DF2": -0.39, "RPBE-D3": -0.27, "HSE06-D3": -0.44, "ωB97M-V": -0.57}, {"member": "CF4", "note": "0.6 per nm²; no bond to the surface; its class is unchecked against measurements", "r²SCAN+rVV10": -0.41, "rev-vdW-DF2": -0.24, "RPBE-D3": -0.15, "HSE06-D3": -0.27, "ωB97M-V": -0.39}], "agreement": {"margin": 0.05, "all methods": {"on_each_member's_sign": {"agree": 3, "disagree": 0}, "on_each_pair's_order": {"agree": 1, "disagree": 1, "too_close_to_tell": 1}}, "rev-vdW-DF2 against r²SCAN+rVV10": {"on_each_member's_sign": {"agree": 3, "disagree": 0}, "on_each_pair's_order": {"agree": 2, "disagree": 0, "too_close_to_tell": 1}, "mean_difference": 0.15, "mean_absolute_difference_as_percent_of_the_mean_size": 34.4, "mean_absolute_difference_in_changes_between_members_as_percent_of_their_mean_size": 42.9}, "RPBE-D3 against r²SCAN+rVV10": {"on_each_member's_sign": {"agree": 3, "disagree": 0}, "on_each_pair's_order": {"agree": 1, "disagree": 1, "too_close_to_tell": 1}, "mean_difference": 0.21, "mean_absolute_difference_as_percent_of_the_mean_size": 48.1, "mean_absolute_difference_in_changes_between_members_as_percent_of_their_mean_size": 96.4}, "HSE06-D3 against r²SCAN+rVV10": {"on_each_member's_sign": {"agree": 3, "disagree": 0}, "on_each_pair's_order": {"agree": 2, "disagree": 0, "too_close_to_tell": 1}, "mean_difference": 0.1, "mean_absolute_difference_as_percent_of_the_mean_size": 22.9, "mean_absolute_difference_in_changes_between_members_as_percent_of_their_mean_size": 50.0}, "ωB97M-V against r²SCAN+rVV10": {"on_each_member's_sign": {"agree": 3, "disagree": 0}, "on_each_pair's_order": {"agree": 3, "disagree": 0}, "mean_difference": 0.0133, "mean_absolute_difference_as_percent_of_the_mean_size": 3.1, "mean_absolute_difference_in_changes_between_members_as_percent_of_their_mean_size": 7.1}}}]}